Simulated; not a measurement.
{"formula": "RaSr5O6", "space_group": "C2/m", "property": "effective masses", "method": {"name": "r²SCAN without spin–orbit coupling or phonons, as the bare bands' conductivity masses, averaged over each edge's carriers at 300 K", "program": "The DFT code and BoltzTraP2 26.3.1", "known_error": "In our tests against HSE06 with spin–orbit coupling, r²SCAN's mean masses were 8% off for the electrons of 12 semiconductors and 13% off for the holes of nine, which were mostly too light."}, "notes": ["A carrier's mass is the harmonic mean over directions.", "The distance to the next band is the least at one k-point, among the states within 0.1 eV of the edge.", "Spin–orbit coupling on its heavy atoms can change the masses markedly.", "Values are capped at 50 mₑ. A heavier mass is only rough, and the interpolation's noise can make it far too light.", "Coordinates of k are in the reciprocal axes of the conventional cell.", "The remaining notes are on the crystal's structure and ground state.", "Nearly all the compounds of Ra from which the hull is built are copies of like elements' compounds, so a missing competing phase is likelier than usual.", "The gap in r²SCAN is typically 20 to 30% too narrow, by our tests."], "structure": {"cell": {"a": 6.45, "b": 11.176, "c": 6.434, "beta": 109.52}, "sites": [["Ra", "2a", 0, 0, 0], ["Sr", "2d", 0, 0.5, 0.5], ["Sr", "4g", 0, 0.3336, 0], ["Sr", "4h", 0, 0.1691, 0.5], ["O", "4i", 0.2642, 0, 0.741], ["O", "8j", 0.2391, 0.3246, 0.7442]], "relaxed_in": "r²SCAN", "starting_structure": "a guess, made by putting other elements into another crystal's structure, with its cell estimated from like compounds, by learned potentials and a fit to DFT's volumes"}, "values": {"electron_mass_mₑ": 0.53, "electron_masses_by_direction_mₑ": {"along [101]": 0.46, "along b": 0.48, "along [10−1]": 0.68}, "electron_density_of_states_mass_mₑ": 0.83, "effective_density_of_conduction_states_at_300_K_per_cm3": 1.9e+19, "conduction_bottom_at": "zone-boundary point k = (0, 1, 0)", "distance_to_the_next_conduction_band_eV": 0.96, "hole_mass_mₑ": 1.2, "hole_masses_by_direction_mₑ": {"along [10−1]": 0.41, "along [101]": 16, "along b": "over 50"}, "hole_density_of_states_mass_mₑ": 6.3, "effective_density_of_valence_states_at_300_K_per_cm3": 3.9e+20, "valence_top_at": "zone-boundary point k = (0.5, 0.5, −0.5)", "distance_to_the_next_valence_band_eV": 0.03}, "ground_state": {"method": "r²SCAN", "program": "dft", "energy_above_hull_meV_per_atom": 33, "magnetic_order": "none"}, "notes_on_the_results": {"notes": ["Holes, whose edge lies at the zone-boundary point k = (0.5, 0.5, −0.5): 0.41 mₑ along [10−1], 16.2 along [101] and 160 along b, with a harmonic mean of 1.19. Their density-of-states mass, with all bands and valleys, is 6.26 mₑ. At the edge's own wavevector, the next band lies 0.19 eV lower. Among the states within 0.1 eV of the edge, that vertical distance falls to about 0.03 eV."]}, "run_times": {"this_property": ["r²SCAN single point with band energies, 5 runs (12 atoms, 36 k-points): from 10 s (bands at 88 k-points) to 26 s (bands at 320 k-points) on 16 vCPUs (Intel Xeon), summing to 1.7 min.", "BoltzTraP2, band interpolation and Boltzmann transport (12 atoms, 8 bands, 584 irreducible k-points): 10 s on 4 vCPUs (AMD EPYC).", "Together these used 28 vCPU-minutes."]}}